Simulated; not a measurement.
{"material": "P-3m1 SrMg₂N₂(10-11) on P4/nmm Ba₂OTe(001)", "family": "junctions of semiconductors and insulators", "design": {"substrate": "Ba2OTe", "film": "SrMg2N2", "fit": 1}, "method": "One abrupt interface between two stoichiometric slabs in vacuum, at 0 K, with the film strained to the substrate. Indices are on the axes of each space group's standard setting. Each crystal was relaxed beforehand in r²SCAN+rVV10 in VASP. The learned potential PET-MAD ranked its faces and endings, and with D3 chose the arrangement, and but for magnetic metals and some other magnets set the film's thinning and inner displacements and each slab's far face, which DFT holds as they are. r²SCAN+rVV10 in our DFT code (PAW, 480 eV, dipole correction) relaxed up to 6 Å on each side of the interface, and the same atoms of each slab alone, for up to three pairs of endings. The values are those of the pair with the highest work of separation less the cost of its two cuts, which is the potential's less what the bare slabs gain in DFT. Band edges are those of the unstrained bulk crystals in HSE06, plus any spin–orbit shift from r²SCAN in VASP, lined up by the atoms' potentials in each slab's middle, and followed to the interface along any field there.", "check_against_measurements": {"summary": "The valence offsets were compared with published measurements on 103 pairs, whatever face was measured, and the conduction offsets on 40, many of them derived from measured gaps. They were 0.91 and 0.93 eV off (root mean square). Half of the valence offsets were within 0.38 eV, but 19 missed by over 1 eV, and the worst by 3.9 eV. Sorted afterwards, those with a face that is said to be made neutral by a partly filled plane, or with a warning of a field, did no better than predicting no change, and those with a gap of over 6 eV were about 1.2 eV off. The work and the dipole are unchecked. About a fifth of the library was added after this comparison: most of its magnets, ordered alloys and semimetals, every crystal of over 24 atoms, and those with Pr, Nd or a noble gas.", "properties": {"valence offset": {"bar": "missed, with a mean error in a change of 0.92 eV, against a bar of 0.35 and 1.76 for predicting no change", "least_change_taken_as_resolved": "0.95 eV"}, "conduction offset": {"bar": "missed, with a mean error in a change of 0.70 eV, against a bar of 0.35 and 1.42 for predicting no change", "least_change_taken_as_resolved": "0.95 eV"}}}, "warnings": ["Nothing tests how far the two crystals would react in time, or whether this interface could be grown. Other faces, endings or oxygen contents can give very different values."], "substrate": {"formula": "Ba2OTe", "space_group": "P4/nmm", "lattice_lengths_A": [5.042, 5.042, 9.982], "face": "(001)", "cells_in_the_ending": 1, "outer_planes_before_relaxing": "Ba, Te at 0.4 Å, O at 2.4 Å", "on_the_relaxed_bare_face": "each element's outermost atom lies at a depth of 0.0 Å for Ba, 0.3 Å for Te and 2.4 Å for O", "hse06_gap_eV": 2.42, "r2scan_rvv10_gap_without_spin_orbit_coupling_eV": 2.1, "spin_orbit_coupling_included": true, "bare_ionisation_energy_eV": 4.38, "bare_electron_affinity_eV": 1.96}, "film": {"formula": "SrMg2N2", "space_group": "P-3m1", "lattice_lengths_A": [3.603, 3.603, 6.334], "face": "(10-11)", "cells_in_the_ending": 1, "outer_planes_before_relaxing": "Mg, SrN₂ at 0.8 Å, Mg at 1.7 Å, Mg at 2.8 Å", "on_the_relaxed_bare_face": "each element's outermost atom lies at a depth of 0.0 Å for Mg, 0.5 Å for Sr and 0.5 Å for N", "note": "The lattice lengths are the unstrained crystal's, and the bare levels the strained film's.", "hse06_gap_eV": 2.95, "r2scan_rvv10_gap_without_spin_orbit_coupling_eV": 2.42, "spin_orbit_coupling_included": true, "bare_ionisation_energy_eV": 3.57, "bare_electron_affinity_eV": 0.62}, "fit": "4 cells of SrMg₂N₂(10-11) on 4 of Ba₂OTe(001), with [1-210] along [110], in 101.7 Å² and 204 atoms; the film is strained by +1.0% and −1.0% in the plane and +0.3% along its normal", "values": {"valence_offset_eV": 1.0, "conduction_offset_eV": 1.53, "work_of_separation_J_per_m2": 0.39, "shortest_distance_across_A": 3.11, "interface_dipole_eV": 0.19, "alignment": "staggered (type II), with the lower conduction edge in Ba₂OTe and the higher valence edge in SrMg₂N₂"}, "standard_errors": {}, "definitions": {"valence_offset_eV": "The film's valence edge less the substrate's.", "conduction_offset_eV": "The film's conduction edge less the substrate's.", "work_of_separation_J_per_m2": "The energy to part the interface into two relaxed slabs, with the film still strained.", "shortest_distance_across_A": "The shortest distance between an atom of the substrate and one of the film.", "interface_dipole_eV": "How far joining raises the film's levels against the substrate's, from where a common vacuum level puts them."}, "search": ["the learned potential PET-MAD, with D3's dispersion, relaxed 32 placings, and has a work of separation of 0.43 J/m² for this one", "Ba₂OTe ends, before relaxing and in one cell of its face, in Ba, Te at 0.4 Å, O at 2.4 Å", "SrMg₂N₂ ends, before relaxing and in one cell of its face, in Mg, SrN₂ at 0.8 Å, Mg at 1.7 Å, Mg at 2.8 Å"], "other_endings": [], "bonding": "shortest distance across 3.11 Å (Mg–Te, the film's atom first); contacts within 1.17 times their covalent radii and 0.7 Å of both atoms' shortest: Mg–Te 2.0 per nm² at 3.11–3.22 Å, Mg–Ba 3.0 per nm² at 3.25–3.74 Å, Sr–Te 2.0 per nm² at 3.55–3.64 Å, Sr–Ba 3.0 per nm² at 3.72–4.14 Å", "structure": {"cell_A": [[5.042, 5.042, 0.0], [-10.083, 10.083, 0.0], [0.0, 0.0, 51.2]], "symbols": "Ba Te O Ba Ba O Te Ba Ba Te O Ba Ba O Te Ba Ba Te O Ba Ba O Te Ba Ba Te O Ba Ba O Te Ba Ba Te O Ba Ba O Te Ba Ba Te O Ba Ba O Te Ba Ba Te O Ba Ba O Te Ba Ba Te O Ba Ba O Te Ba Mg N Sr N Mg Mg N Sr N Mg Mg N Sr N Mg Mg N Sr N Mg Mg N Sr N Mg Mg N Sr N Mg Mg N Sr N Mg Mg N Sr N Mg Mg N Sr N Mg Mg N Sr N Mg Mg N Sr N Mg Mg N Sr N Mg Mg N Sr N Mg Mg N Sr N Mg Mg N Sr N Mg Mg N Sr N Mg Mg N Sr N Mg Mg N Sr N Mg Mg N Sr N Mg Mg N Sr N Mg Mg N Sr N Mg Mg N Sr N Mg Mg N Sr N Mg Mg N Sr N Mg Mg N Sr N Mg Mg N Sr N Mg Mg N Sr N Mg Mg N Sr N Mg", "substrate_atoms": 64, "positions_from_the_learned_potential_A": [[-5.04, 7.57, 6.85], [-2.52, 5.04, 7.18], [-5.04, 7.57, 9.23], [-0.01, 10.08, 10.14], [-2.53, 7.56, 10.13], [-2.52, 5.04, 11.02], [-5.04, 7.56, 13.1], [-2.52, 5.04, 13.45], [-5.04, 7.56, 16.77], [-2.52, 5.04, 17.12], [-5.04, 7.56, 19.21], [0.0, 10.07, 20.06], [-2.54, 7.58, 20.03], [-2.52, 5.09, 20.94], [-5.15, 7.58, 23.06], [-2.54, 5.1, 23.33], [-5.04, 12.61, 6.85], [-2.52, 10.09, 7.18], [-5.04, 12.61, 9.23], [-5.05, 10.08, 10.14], [-2.53, 12.6, 10.13], [-2.52, 10.08, 11.02], [-5.04, 12.6, 13.1], [-2.52, 10.08, 13.45], [-5.04, 12.6, 16.77], [-2.52, 10.08, 17.12], [-5.04, 12.6, 19.21], [-5.07, 10.09, 20.07], [-2.51, 12.59, 20.07], [-2.53, 10.07, 20.99], [-5.12, 12.56, 23.05], [-2.5, 10.0, 23.36], [0.0, 2.52, 6.85], [-7.56, 10.09, 7.18], [0.0, 2.53, 9.23], [5.04, 5.04, 10.14], [2.51, 2.52, 10.13], [-7.56, 10.08, 11.02], [0.0, 2.52, 13.1], [-7.56, 10.08, 13.45], [0.0, 2.52, 16.77], [-7.56, 10.08, 17.12], [0.0, 2.52, 19.21], [-5.05, 15.12, 20.03], [2.5, 2.54, 20.06], [-7.6, 10.09, 20.96], [-0.03, 2.64, 23.11], [-7.62, 10.11, 23.33], [0.0, 7.57, 6.85], [2.52, 5.04, 7.18], [0.0, 7.57, 9.23], [-0.01, 5.04, 10.14], [2.51, 7.56, 10.13], [2.52, 5.04, 11.02], [0.0, 7.56, 13.1], [2.52, 5.04, 13.45], [0.0, 7.56, 16.77], [2.52, 5.04, 17.12], [0.0, 7.56, 19.21], [0.01, 5.06, 20.07], [-2.5, 2.54, 20.07], [2.54, 5.06, 20.99], [0.07, 7.67, 23.1], [2.6, 5.04, 23.36], [0.61, 8.57, 44.35], [-1.32, 7.98, 43.84], [-1.62, 10.82, 43.89], [2.02, 7.17, 43.44], [0.1, 6.57, 42.75], [-1.67, 8.34, 41.76], [-1.08, 10.27, 41.06], [2.52, 6.67, 40.88], [-0.24, 6.91, 40.69], [0.34, 8.85, 40.05], [-1.37, 10.57, 38.93], [-3.32, 10.0, 38.24], [0.25, 6.42, 38.09], [0.04, 9.15, 37.94], [-1.9, 8.58, 37.25], [-3.62, 10.29, 36.12], [0.74, 5.94, 35.43], [0.53, 8.67, 35.28], [-2.2, 8.87, 35.13], [-1.63, 10.82, 34.44], [0.44, 6.23, 33.32], [1.01, 8.18, 32.62], [-1.72, 8.39, 32.48], [-1.92, 11.12, 32.33], [2.43, 6.77, 31.63], [0.71, 8.47, 30.5], [-1.24, 7.91, 29.88], [-1.46, 10.69, 29.69], [2.14, 7.05, 29.49], [0.2, 6.43, 28.82], [-1.53, 8.28, 27.82], [-0.99, 10.15, 27.02], [2.62, 6.58, 26.79], [-0.1, 6.8, 26.81], [0.39, 8.67, 26.03], [-8.21, 9.83, 44.35], [-5.1, 14.28, 43.84], [-0.36, 2.0, 43.89], [-6.81, 8.43, 43.44], [-3.69, 12.87, 42.75], [-5.45, 14.64, 41.76], [0.18, 1.45, 41.06], [-6.3, 7.94, 40.88], [-4.02, 13.21, 40.69], [-8.48, 10.11, 40.05], [-0.11, 1.74, 38.93], [2.98, 6.21, 38.24], [-3.53, 12.72, 38.09], [-8.78, 10.41, 37.94], [4.4, 4.8, 37.25], [2.68, 6.51, 36.12], [-3.04, 12.24, 35.43], [-8.29, 9.93, 35.28], [4.1, 5.09, 35.13], [-0.37, 2.0, 34.44], [-3.34, 12.53, 33.32], [-7.81, 9.44, 32.62], [4.59, 4.61, 32.48], [-0.66, 2.29, 32.33], [-6.39, 8.03, 31.63], [-8.11, 9.74, 30.52], [-5.02, 14.2, 29.87], [-0.16, 1.82, 29.67], [-6.69, 8.33, 29.55], [-3.55, 12.79, 28.82], [-5.41, 14.49, 27.79], [0.34, 1.29, 27.19], [-5.97, 7.68, 26.45], [-3.93, 13.07, 26.78], [-8.34, 9.93, 26.5], [-1.91, 6.05, 44.35], [-3.84, 5.46, 43.84], [-4.14, 8.3, 43.89], [-0.5, 4.65, 43.44], [-2.42, 4.05, 42.75], [-4.19, 5.82, 41.76], [-3.6, 7.75, 41.06], [-0.0, 4.15, 40.88], [-2.76, 4.39, 40.69], [-2.18, 6.33, 40.05], [-3.89, 8.04, 38.93], [-5.84, 7.47, 38.24], [-2.27, 3.9, 38.09], [-2.48, 6.63, 37.94], [-4.42, 6.06, 37.25], [-6.14, 7.77, 36.12], [-1.78, 3.42, 35.43], [-1.99, 6.14, 35.28], [-4.72, 6.35, 35.13], [-4.15, 8.3, 34.44], [-2.08, 3.71, 33.32], [-1.51, 5.66, 32.62], [-4.24, 5.87, 32.48], [-4.45, 8.6, 32.33], [-0.09, 4.24, 31.63], [-1.81, 5.95, 30.51], [-3.75, 5.36, 29.83], [-3.98, 8.1, 29.67], [-0.4, 4.53, 29.54], [-2.3, 3.95, 28.8], [-4.12, 5.63, 27.75], [-3.45, 7.6, 27.17], [0.22, 3.83, 26.5], [-2.7, 4.28, 26.65], [-1.99, 6.21, 26.42], [-5.69, 12.36, 44.35], [-7.62, 11.76, 43.84], [2.16, 4.52, 43.89], [-4.29, 10.95, 43.44], [-6.21, 10.35, 42.75], [-7.97, 12.12, 41.76], [2.7, 3.97, 41.06], [-3.78, 10.46, 40.88], [-6.54, 10.69, 40.69], [-5.96, 12.63, 40.05], [2.41, 4.26, 38.93], [0.46, 3.69, 38.24], [-6.05, 10.2, 38.09], [-6.26, 12.93, 37.94], [1.88, 2.28, 37.25], [0.16, 3.99, 36.12], [-5.57, 9.72, 35.43], [-5.77, 12.45, 35.28], [1.58, 2.57, 35.13], [2.15, 4.52, 34.44], [-5.86, 10.01, 33.32], [-5.29, 11.96, 32.62], [2.07, 2.09, 32.48], [1.86, 4.81, 32.33], [-3.87, 10.55, 31.63], [-5.58, 12.26, 30.5], [-7.51, 11.69, 29.85], [2.3, 4.36, 29.69], [-4.15, 10.83, 29.49], [-6.11, 10.22, 28.81], [-7.78, 12.07, 27.77], [2.8, 3.88, 26.99], [-3.69, 10.37, 26.84], [-6.42, 10.62, 26.7], [-5.8, 12.54, 25.99]], "relaxed_positions_A": [[-5.04, 7.57, 6.85], [-2.52, 5.04, 7.18], [-5.04, 7.57, 9.23], [-0.01, 10.08, 10.14], [-2.53, 7.56, 10.13], [-2.52, 5.04, 11.02], [-5.04, 7.56, 13.1], [-2.52, 5.04, 13.45], [-5.04, 7.56, 16.77], [-2.52, 5.04, 17.12], [-5.04, 7.56, 19.21], [0.0, 10.09, 20.11], [-2.52, 7.58, 20.08], [-2.51, 5.09, 20.97], [-5.12, 7.61, 23.05], [-2.54, 5.1, 23.4], [-5.04, 12.61, 6.85], [-2.52, 10.09, 7.18], [-5.04, 12.61, 9.23], [-5.05, 10.08, 10.14], [-2.53, 12.6, 10.13], [-2.52, 10.08, 11.02], [-5.04, 12.6, 13.1], [-2.52, 10.08, 13.45], [-5.04, 12.6, 16.77], [-2.52, 10.08, 17.12], [-5.04, 12.6, 19.21], [-5.06, 10.09, 20.11], [-2.52, 12.61, 20.12], [-2.53, 10.09, 21.02], [-5.1, 12.6, 23.02], [-2.51, 10.05, 23.41], [0.0, 2.52, 6.85], [-7.56, 10.09, 7.18], [0.0, 2.53, 9.23], [5.04, 5.04, 10.14], [2.51, 2.52, 10.13], [-7.56, 10.08, 11.02], [0.0, 2.52, 13.1], [-7.56, 10.08, 13.45], [0.0, 2.52, 16.77], [-7.56, 10.08, 17.12], [0.0, 2.52, 19.21], [-5.04, 15.13, 20.08], [2.52, 2.55, 20.11], [-7.59, 10.11, 20.98], [-0.0, 2.65, 23.08], [-7.59, 10.14, 23.39], [0.0, 7.57, 6.85], [2.52, 5.04, 7.18], [0.0, 7.57, 9.23], [-0.01, 5.04, 10.14], [2.51, 7.56, 10.13], [2.52, 5.04, 11.02], [0.0, 7.56, 13.1], [2.52, 5.04, 13.45], [0.0, 7.56, 16.77], [2.52, 5.04, 17.12], [0.0, 7.56, 19.21], [0.01, 5.06, 20.12], [-2.51, 2.56, 20.11], [2.55, 5.08, 21.01], [0.05, 7.66, 23.05], [2.59, 5.07, 23.41], [0.6, 8.55, 44.39], [-1.32, 7.96, 43.88], [-1.63, 10.8, 43.93], [2.01, 7.15, 43.47], [0.09, 6.54, 42.79], [-1.68, 8.32, 41.8], [-1.09, 10.25, 41.1], [2.51, 6.65, 40.91], [-0.25, 6.89, 40.73], [0.33, 8.83, 40.09], [-1.38, 10.54, 38.97], [-3.33, 9.97, 38.27], [0.25, 6.4, 38.13], [0.04, 9.12, 37.98], [-1.91, 8.55, 37.28], [-3.62, 10.27, 36.16], [0.73, 5.91, 35.47], [0.52, 8.64, 35.32], [-2.21, 8.85, 35.17], [-1.63, 10.8, 34.48], [0.43, 6.21, 33.35], [1.01, 8.16, 32.66], [-1.72, 8.37, 32.51], [-1.93, 11.09, 32.37], [2.42, 6.74, 31.67], [0.71, 8.45, 30.54], [-1.24, 7.89, 29.91], [-1.46, 10.67, 29.73], [2.15, 7.01, 29.51], [0.18, 6.41, 28.87], [-1.53, 8.26, 27.86], [-0.99, 10.13, 27.05], [2.59, 6.55, 26.88], [-0.11, 6.79, 26.85], [0.38, 8.66, 26.09], [-8.22, 9.81, 44.39], [-5.11, 14.26, 43.88], [-0.37, 1.97, 43.93], [-6.81, 8.41, 43.47], [-3.69, 12.85, 42.79], [-5.46, 14.62, 41.8], [0.17, 1.43, 41.1], [-6.31, 7.91, 40.91], [-4.03, 13.19, 40.73], [-8.49, 10.09, 40.09], [-0.12, 1.72, 38.97], [2.98, 6.19, 38.27], [-3.53, 12.7, 38.13], [-8.78, 10.38, 37.98], [4.39, 4.77, 37.28], [2.68, 6.48, 36.16], [-3.05, 12.22, 35.47], [-8.3, 9.9, 35.32], [4.1, 5.07, 35.17], [-0.37, 1.98, 34.48], [-3.35, 12.51, 33.35], [-7.82, 9.42, 32.66], [4.58, 4.58, 32.51], [-0.67, 2.27, 32.37], [-6.4, 8.0, 31.67], [-8.11, 9.72, 30.56], [-5.03, 14.17, 29.9], [-0.17, 1.8, 29.71], [-6.69, 8.3, 29.58], [-3.55, 12.78, 28.86], [-5.42, 14.46, 27.84], [0.34, 1.27, 27.23], [-5.97, 7.66, 26.49], [-3.94, 13.06, 26.82], [-8.35, 9.91, 26.55], [-1.92, 6.03, 44.39], [-3.85, 5.44, 43.88], [-4.15, 8.28, 43.93], [-0.51, 4.62, 43.47], [-2.43, 4.02, 42.79], [-4.2, 5.8, 41.8], [-3.61, 7.73, 41.1], [-0.01, 4.13, 40.91], [-2.77, 4.36, 40.73], [-2.19, 6.31, 40.09], [-3.9, 8.02, 38.97], [-5.85, 7.45, 38.27], [-2.27, 3.88, 38.13], [-2.48, 6.6, 37.98], [-4.43, 6.03, 37.28], [-6.14, 7.74, 36.16], [-1.79, 3.39, 35.47], [-2.0, 6.12, 35.32], [-4.73, 6.33, 35.17], [-4.15, 8.28, 34.48], [-2.09, 3.69, 33.35], [-1.51, 5.64, 32.66], [-4.24, 5.84, 32.51], [-4.45, 8.57, 32.37], [-0.1, 4.22, 31.67], [-1.82, 5.93, 30.56], [-3.75, 5.33, 29.86], [-3.99, 8.07, 29.71], [-0.39, 4.5, 29.57], [-2.3, 3.93, 28.84], [-4.12, 5.61, 27.8], [-3.45, 7.58, 27.2], [0.21, 3.78, 26.53], [-2.7, 4.26, 26.67], [-2.0, 6.2, 26.48], [-5.7, 12.33, 44.39], [-7.63, 11.74, 43.88], [2.15, 4.5, 43.93], [-4.29, 10.93, 43.47], [-6.21, 10.33, 42.79], [-7.98, 12.1, 41.8], [2.69, 3.95, 41.1], [-3.79, 10.43, 40.91], [-6.55, 10.67, 40.73], [-5.97, 12.61, 40.09], [2.4, 4.24, 38.97], [0.45, 3.67, 38.27], [-6.06, 10.18, 38.13], [-6.26, 12.91, 37.98], [1.87, 2.25, 37.28], [0.16, 3.96, 36.16], [-5.57, 9.7, 35.47], [-5.78, 12.42, 35.32], [1.57, 2.55, 35.17], [2.15, 4.5, 34.48], [-5.87, 9.99, 33.35], [-5.3, 11.94, 32.66], [2.06, 2.06, 32.51], [1.85, 4.79, 32.37], [-3.88, 10.52, 31.67], [-5.59, 12.24, 30.54], [-7.51, 11.67, 29.87], [2.28, 4.33, 29.74], [-4.15, 10.8, 29.51], [-6.12, 10.2, 28.85], [-7.78, 12.05, 27.81], [2.8, 3.85, 27.01], [-3.7, 10.36, 26.92], [-6.43, 10.6, 26.72], [-5.81, 12.53, 26.05]], "largest_force_eV_per_A": 0.056}, "run_times": ["structure search with the learned potential PET-MAD and D3 (204 atoms): 216 s on 16 vCPUs (Intel Xeon).", "r²SCAN+rVV10 potentials and edges of a bulk crystal in our DFT code, 2 runs (5 to 8 atoms): 6 s each on 16 vCPUs (AMD EPYC).", "HSE06 band edges of a bulk crystal in our DFT code, 2 runs (5 to 8 atoms): 8 to 9 s each on 16 vCPUs (AMD EPYC, Intel Xeon).", "r²SCAN+rVV10 relaxation of a slab in our DFT code, 3 runs (64 to 204 atoms): 55 to 764 s each on 16 vCPUs (Intel Xeon).", "r²SCAN+rVV10 single point of a slab in our DFT code, 3 runs (64 to 204 atoms): 105 to 387 s each on 16 vCPUs (Intel Xeon)."]}